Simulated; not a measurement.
{"material": "amorphous Si₆₉Ta₂₁Al₁₀ oxynitride with 20% N", "family": "silicate, aluminate and oxynitride glasses", "design": {"Al": 10, "Mg": 0, "Sr": 0, "La": 0, "Y": 0, "Sc": 0, "Ta": 21, "Ti": 0, "nitrogen": 20}, "nominal_atomic_percent": {"Si": 24.06, "Ta": 7.32, "Al": 3.49, "O": 52.11, "N": 13.03}, "method": "One small cell of this glass, which a learned potential quenched from the melt. r²SCAN in the DFT code relaxed the atoms without spin, in a cell whose volume the potential had set, and HSE06 was run on the result. A gap lies between a cell's highest filled and lowest empty levels at Γ, so tail and defect states count. The formation energy is from the elements' crystals and O₂ and N₂ molecules, with no correction. The quench is many orders of magnitude faster than any real melt's, and the glass has no hydrogen or pores, so a deposited film may be denser or lighter. This composition may crystallise, unmix or lose nitrogen when it is really melted.", "check_against_measurements": "None of these values has been checked against measurements.", "atoms_in_the_cell": {"Al": 3, "N": 11, "O": 43, "Si": 20, "Ta": 6}, "shows_crystalline_order": false, "formation_energy_ev_per_atom": -2.473, "r2scan_gap_ev": 2.748, "hse06_gap_ev": 3.667, "relaxation": {"converged": true, "steps": 12, "energy_change_ev": -0.465, "largest_force_left_ev_per_angstrom": 0.041}, "structure_from_the_learned_potential": {"cubic_cell_side_angstrom": 10.617, "positions_angstrom": {"Al": [[1.245, 4.993, 7.417], [8.513, 2.607, 1.928], [6.369, 1.292, 10.327]], "N": [[1.665, 2.619, 3.861], [3.379, 0.902, 7.303], [7.831, 5.915, 9.093], [5.157, 5.743, 7.934], [1.203, 8.115, 4.742], [1.613, 3.211, 6.872], [3.249, 2.995, 9.34], [6.588, 2.517, 8.931], [6.923, 10.163, 9.985], [7.245, 2.528, 6.226], [5.54, 4.871, 10.58]], "O": [[0.469, 10.138, 7.894], [2.361, 5.863, 6.398], [6.172, 0.098, 7.433], [9.449, 6.814, 4.632], [7.918, 4.753, 4.707], [2.546, 0.382, 9.985], [3.072, 8.525, 8.202], [5.15, 9.169, 2.946], [2.15, 2.097, 1.225], [2.064, 5.896, 8.894], [7.005, 7.367, 3.97], [0.675, 0.318, 2.858], [3.179, 6.917, 3.206], [2.99, 9.646, 4.12], [8.775, 6.9, 0.921], [10.236, 2.495, 1.865], [1.174, 0.865, 5.623], [10.447, 5.082, 9.98], [8.995, 1.16, 7.735], [9.45, 9.473, 0.488], [0.968, 5.697, 3.38], [4.761, 1.561, 0.337], [4.394, 2.65, 4.9], [3.384, 4.241, 2.921], [8.459, 9.298, 7.831], [9.743, 10.009, 5.626], [6.235, 8.113, 8.244], [7.932, 4.141, 1.251], [4.483, 3.19, 7.178], [7.794, 1.186, 0.982], [7.499, 9.337, 2.083], [10.25, 5.636, 7.495], [2.059, 5.594, 1.002], [8.0, 2.405, 3.571], [3.867, 1.205, 2.966], [0.585, 7.514, 10.592], [10.505, 8.026, 2.5], [5.321, 0.234, 4.932], [6.216, 7.047, 1.539], [9.914, 2.93, 5.344], [3.913, 7.729, 5.693], [7.402, 6.587, 6.447], [8.958, 3.586, 8.33]], "Si": [[9.557, 10.329, 7.256], [6.718, 6.567, 7.929], [4.406, 10.44, 3.665], [9.334, 5.118, 8.72], [0.997, 1.921, 2.394], [8.293, 3.16, 4.946], [3.004, 2.562, 7.662], [3.191, 1.803, 10.602], [0.182, 7.064, 3.814], [3.397, 2.716, 3.645], [6.461, 8.201, 2.651], [2.433, 5.547, 2.61], [7.94, 2.437, 7.824], [9.956, 7.972, 0.947], [1.17, 6.001, 10.295], [0.898, 2.522, 5.432], [7.953, 10.11, 0.721], [2.905, 7.973, 4.435], [7.914, 6.371, 4.927], [6.928, 9.593, 8.381]], "Ta": [[5.423, 1.567, 6.295], [2.336, 10.261, 8.289], [3.587, 6.818, 7.379], [5.127, 3.921, 9.063], [0.7, 10.055, 4.518], [7.223, 5.693, 0.501]]}}, "structure_relaxed_by_dft": {"cubic_cell_side_angstrom": 10.617, "positions_angstrom": {"Al": [[1.291, 5.01, 7.501], [8.535, 2.599, 1.89], [6.362, 1.289, 10.28]], "N": [[1.761, 2.686, 3.896], [2.804, 0.675, 7.584], [7.798, 5.914, 9.072], [5.162, 5.661, 7.855], [1.264, 8.183, 4.702], [1.652, 3.238, 6.894], [3.253, 2.903, 9.371], [6.612, 2.545, 8.922], [6.91, 10.152, 9.901], [7.375, 2.617, 6.196], [5.524, 4.79, 10.587]], "O": [[0.243, 9.952, 7.997], [2.418, 5.92, 6.494], [6.056, 0.162, 7.386], [9.5, 6.888, 4.695], [8.013, 4.807, 4.628], [2.453, 0.298, 10.25], [3.027, 8.403, 8.29], [5.201, 9.194, 2.899], [2.193, 2.171, 1.301], [2.036, 5.753, 9.0], [7.059, 7.381, 3.916], [0.66, 0.41, 2.944], [3.211, 6.971, 3.169], [3.081, 9.703, 4.088], [8.744, 6.9, 0.88], [10.271, 2.571, 1.901], [1.19, 0.909, 5.594], [10.369, 5.092, 10.043], [8.93, 1.129, 7.769], [9.469, 9.468, 0.424], [1.014, 5.731, 3.456], [4.771, 1.502, 0.358], [4.617, 2.79, 4.798], [3.456, 4.307, 2.913], [8.274, 9.263, 7.67], [9.666, 10.096, 5.609], [6.083, 8.087, 8.143], [7.938, 4.129, 1.198], [4.433, 2.718, 7.215], [7.815, 1.17, 0.931], [7.518, 9.305, 1.989], [10.281, 5.638, 7.513], [2.008, 5.573, 1.059], [8.031, 2.43, 3.544], [3.943, 1.267, 2.966], [0.589, 7.505, 10.609], [10.468, 8.02, 2.504], [5.444, 0.285, 4.843], [6.19, 7.024, 1.506], [9.994, 2.993, 5.284], [3.994, 7.776, 5.617], [7.409, 6.585, 6.416], [9.016, 3.596, 8.331]], "Si": [[9.441, 10.292, 7.264], [6.701, 6.545, 7.883], [4.481, 10.483, 3.615], [9.341, 5.141, 8.729], [1.029, 2.002, 2.447], [8.388, 3.228, 4.879], [2.883, 2.366, 7.755], [3.19, 1.746, 0.056], [0.214, 7.109, 3.831], [3.497, 2.787, 3.629], [6.49, 8.19, 2.593], [2.454, 5.585, 2.63], [7.977, 2.469, 7.861], [9.934, 7.964, 0.938], [1.126, 5.959, 10.345], [0.964, 2.586, 5.449], [7.963, 10.097, 0.634], [2.949, 8.055, 4.368], [7.96, 6.413, 4.902], [6.788, 9.599, 8.29]], "Ta": [[5.636, 1.675, 6.131], [2.064, 10.035, 8.625], [3.702, 6.916, 7.291], [5.097, 3.91, 9.05], [0.639, 10.112, 4.572], [7.191, 5.666, 0.484]]}}, "run_times": ["a learned potential's quench at 7 K/ps in LAMMPS, 4 melts to a run, 4 runs (396 to 402 atoms): 3,632 to 4,669 s each on 4 vCPUs (AMD EPYC).", "a learned potential's quench of 6 small cells in LAMMPS (83 atoms): 229 s on 4 vCPUs (AMD EPYC).", "r²SCAN relaxation, 6 runs (78 to 83 atoms): 28 to 48 s each on 16 vCPUs (AMD EPYC).", "r²SCAN single point, 6 runs (78 to 83 atoms): 5 to 16 s each on 16 vCPUs (AMD EPYC, Intel Xeon).", "HSE06 single point, 6 runs (78 to 83 atoms): 12 to 32 s each on 16 vCPUs (AMD EPYC, Intel Xeon)."]}